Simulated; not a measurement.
{"series": "Adsorption of the methylaluminium chlorides on amorphous Si₂N₂O with 1.7 NH₂, 3.4 OH and 3.4 NH per nm²", "what_changes": "the number of Cl", "about": "These values are gathered from the members' own records, and the series may have further members that aren't given here. A pair of members is compared in the methods that have both. The methods disagree on it if two put it in opposite orders, each by more than any stated margin, and it's otherwise too close to tell if one is within that margin. Signs are counted likewise. A percentage is null where the mean size is within the margin. Agreement between methods doesn't show that they're right.", "quantities": [{"quantity": "adsorption energy, in eV", "methods_and_checks": ["Plane-wave PAW DFT, with one adsorbate in a periodic slab's cell. A learned potential proposed the poses, r²SCAN+rVV10 relaxed the best, and the other functionals took its lowest structure, which they relaxed again on metals and left as it was elsewhere, so another form may be lower in them. Each value is for the lowest structure found in which the adsorbate stays whole, counted from the clean slab and the free adsorbate, and is negative for binding. A member that reacted in every start, or in effect in its lowest structure, is missing. Reactions weren't searched for and no barrier was calculated, so a member with no remark on a lower product may be only metastable too. Members can also differ in their cell, as each one's coverage shows, and unlike surfaces in their slab's thickness and in how fully they're ended."], "members": [{"member": "AlMe3", "note": "0.8 per nm²; Al bonded to the surface's O at 1.96 Å; counted from a metastable form of the clean slab; counted from the monomer, though its vapour can be largely dimers; its class is unchecked against measurements", "r²SCAN+rVV10": -1.43, "rev-vdW-DF2": -1.23, "RPBE-D3": -1.18, "HSE06-D3": -1.47, "ωB97M-V": -1.38}, {"member": "AlMe2Cl", "note": "0.8 per nm²; Al bonded to the surface's O at 1.91 Å, hydrogen-bonded; counted from a metastable form of the clean slab; counted from the monomer, though its vapour can be largely dimers; its class is unchecked against measurements", "r²SCAN+rVV10": -1.64, "rev-vdW-DF2": -1.43, "RPBE-D3": -1.35, "HSE06-D3": -1.7, "ωB97M-V": -1.6}, {"member": "AlCl3", "note": "0.8 per nm²; Al bonded to the surface's O at 1.76 Å, hydrogen-bonded, with 1 O–H bond of the slab opened; counted from a metastable form of the clean slab; counted from the monomer, though its vapour can be largely dimers; its class is unchecked against measurements", "r²SCAN+rVV10": -2.35, "rev-vdW-DF2": -2.13, "RPBE-D3": -2.08, "HSE06-D3": -2.38, "ωB97M-V": -2.34}], "agreement": {"margin": 0.05, "all methods": {"on_each_member's_sign": {"agree": 3, "disagree": 0}, "on_each_pair's_order": {"agree": 3, "disagree": 0}}, "rev-vdW-DF2 against r²SCAN+rVV10": {"on_each_member's_sign": {"agree": 3, "disagree": 0}, "on_each_pair's_order": {"agree": 3, "disagree": 0}, "mean_difference": 0.21, "mean_absolute_difference_as_percent_of_the_mean_size": 11.6, "mean_absolute_difference_in_changes_between_members_as_percent_of_their_mean_size": 2.2}, "RPBE-D3 against r²SCAN+rVV10": {"on_each_member's_sign": {"agree": 3, "disagree": 0}, "on_each_pair's_order": {"agree": 3, "disagree": 0}, "mean_difference": 0.27, "mean_absolute_difference_as_percent_of_the_mean_size": 14.9, "mean_absolute_difference_in_changes_between_members_as_percent_of_their_mean_size": 4.3}, "HSE06-D3 against r²SCAN+rVV10": {"on_each_member's_sign": {"agree": 3, "disagree": 0}, "on_each_pair's_order": {"agree": 3, "disagree": 0}, "mean_difference": -0.0433, "mean_absolute_difference_as_percent_of_the_mean_size": 2.4, "mean_absolute_difference_in_changes_between_members_as_percent_of_their_mean_size": 3.3}, "ωB97M-V against r²SCAN+rVV10": {"on_each_member's_sign": {"agree": 3, "disagree": 0}, "on_each_pair's_order": {"agree": 3, "disagree": 0}, "mean_difference": 0.0333, "mean_absolute_difference_as_percent_of_the_mean_size": 1.8, "mean_absolute_difference_in_changes_between_members_as_percent_of_their_mean_size": 4.3}}}]}